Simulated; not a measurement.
{"formula": "ZrMn3Pt12", "space_group": "P4/mmm", "property": "magnetic ground state among collinear orders", "method": {"name": "r²SCAN", "program": "dft", "known_error": "On metals of V to Ni other than oxides and halides in our tests, it told rightly whether a magnet has a net moment or is an antiferromagnet in 82 of 96, made strong magnets' net moments 14% too large on average, and gave moments to 13 of 22 that have no magnetic order. Its competing phases and elements may have used any of our builds. Put on one zero, their energies agreed within 0.13 meV per atom in nine of ten, but about one magnetic run in fifty ended in another state."}, "notes": ["The moments are spins alone, and a site's is that within a sphere whose radius is about 0.4 of its atom's shortest bond.", "A label such as Mn1 counts that element's sites, in the structure's order.", "The values with spin–orbit coupling rest on a further run, with no atom moved and the spins started along c. All the others leave it out.", "The polarisation is averaged over about 0.1 eV.", "Moments that are too large can reverse the polarisation's sign, as they do in iron.", "In our tests r²SCAN made most magnetic metals' net moments too large, a few by over half. A weak moment can be several times too large, and even a large one may not be real."], "caution": "Some of these results are doubtful; see the notes after them.", "structure": {"cell": {"a": 3.946, "c": 15.72}, "sites": [["Zr", "1a", 0, 0, 0], ["Mn", "1b", 0, 0, 0.5], ["Mn", "2g", 0, 0, 0.2555], ["Pt", "1c", 0.5, 0.5, 0], ["Pt", "1d", 0.5, 0.5, 0.5], ["Pt", "2h", 0.5, 0.5, 0.2531], ["Pt", "4i", 0, 0.5, 0.129], ["Pt", "4i", 0, 0.5, 0.3771]], "relaxed_in": "r²SCAN", "starting_structure": "a guess, made by putting other elements into another crystal's structure, and relaxing or resizing it with learned potentials"}, "values": {"magnetic_order": "ferromagnetic", "kind_of_order_is_decided_in_this_method": true, "net_moment_μB_per_formula_unit": 13.93, "magnetisation_T": 0.66, "site_moments_μB": {"Mn1": 4.05, "Mn2": 4.11, "Pt1": 0.04, "Pt2": 0.25, "Pt3": 0.15, "Pt4": 0.09, "Pt5": 0.23}, "spin_polarisation_at_fermi_level_percent": 16, "with_spin_orbit": {"sizes_of_spin_moments_μB": {"Mn": 4.08, "Pt": {"from": 0.05, "to": 0.2}}, "net_spin_moment_μB_per_formula_unit": 13.68}, "without_it_on_the_same_k_points": {"sizes_of_spin_moments_μB": {"Mn": 4.1, "Pt": {"from": 0.05, "to": 0.22}}, "net_spin_moment_μB_per_formula_unit": 13.79}, "list_of_orders": [{"order": "parallel spins", "energy_meV_per_magnetic_atom": 0}, {"order": "spins opposed in none of the Mn1–Mn2 pairs at 3.84 Å, none of the Mn1–Mn1 pairs at 3.95 Å and all of the Mn2–Mn2 pairs at 8.03 Å", "energy_meV_per_magnetic_atom": 10.5}, {"order": "spins opposed in all of the Mn1–Mn2 pairs at 3.84 Å, none of the Mn1–Mn1 pairs at 3.95 Å and none of the Mn2–Mn2 pairs at 8.03 Å", "energy_meV_per_magnetic_atom": 43}]}, "ground_state": {"method": "r²SCAN", "program": "dft", "energy_above_hull_meV_per_atom": 5}, "notes_on_the_results": {"notes": ["By their coarse meshes of k-points, the list's energies can be several meV off.", "This is the lowest state found from 14 collinear starts. The list's distances and energies, per Mn, are from rougher runs with fewer k-points, on the structure relaxed from parallel spins. With the full k-points, and relaxed only where that promised a gain, the best other state lies 8.6 meV per Mn higher. The list leaves out further states, from +43 up."]}}